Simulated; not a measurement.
{"formula": "BaPt2Si2", "space_group": "C2/c", "property": "orbital make-up of the electronic states", "method": {"name": "r²SCAN, with Löwdin's projections of the states", "program": "our DFT code", "known_error": "In our tests on 61 crystals, our DFT code and VASP agreed within 0.05 eV on a centre and 1 point on a share nine times in ten, but another choice of orbitals often changes a share by 10 to 60% of itself, and typically moves a centre by 0.1 eV, or by 0.3 for an early metal's d and 0.7 for a metal's p."}, "notes": ["Our DFT code projects the states on free atoms' orbitals, made orthogonal by Löwdin's method, and our own script averages over energy, so counts and shares are approximate.", "A shell's centre is the mean energy of the middle 80% of its filled states, over all its element's atoms, and its marks are the means around their 10% and 90% points. Its count includes its share of the bonds, so a formally empty shell has one too.", "Energies are from the Fermi level, and states are counted down to −12 eV, or −17 for Ba 5p and Si 3p. A shell may have gaps between its marks, so its centre is a mean and needn't be a level. Weight in a distant band can pull a mark far out, and the centre too.", "Densities of states are of both spins, and are converged to about 5%, except beside narrow peaks and in dips. Those at the Fermi level are averaged over about 0.1 eV, so beside a steep edge they take in its tail.", "The rest of the states lies in shells that aren't named, such as most elements' outer s, or in no orbital, as between the atoms. Most metals' empty p shells aren't projected on, so their neighbours' counts and shares take in part of that weight.", "The empty d shell of Ba is projected on for the shares, and not for the counts.", "The d shell of Ba is wide enough to take in part of the neighbours' states, so its weight at the Fermi level can be too high.", "These states are calculated without spin–orbit coupling, which would split Ba 5p and Pt 5d."], "structure": {"cell": {"a": 10.798, "b": 6.907, "c": 7.775, "beta": 131.99}, "sites": [["Ba", "4e", 0, 0.1188, 0.25], ["Pt", "8f", 0.1212, 0.3998, 0.7097], ["Si", "8f", 0.1771, 0.3422, 0.0653]], "relaxed_in": "r²SCAN", "starting_structure": "a guess, made by putting other elements into another crystal's structure, and relaxing or resizing it with learned potentials"}, "values": {"filled_shells": {"Ba 5p": {"electrons_per_atom": 6.0, "centre_eV": -13.68, "lower_mark_eV": -13.9, "upper_mark_eV": -12.9}, "Pt 5d": {"electrons_per_atom": 9.0, "centre_eV": -4.25, "lower_mark_eV": -6.5, "upper_mark_eV": -2.5}, "Si 3p": {"electrons_per_atom": 3.0, "centre_eV": -3.85, "lower_mark_eV": -7.6, "upper_mark_eV": -0.7}}, "states_at_the_fermi_level_per_eV_per_atom": 0.31, "mean_states_per_eV_per_atom_in_ranges_from_the_fermi_level": {"−1.5 to 0 eV": 0.38, "−0.3 to 0 eV": 0.33, "0 to 0.3 eV": 0.3, "0 to 1.5 eV": 0.35}, "shares_at_the_fermi_level_percent": {"Si 3p": 37, "Ba 5d": 25, "Pt 5d": 22, "the rest": 16}, "states_at_the_fermi_level_per_eV_per_atom_of_its_element": {"Ba 5d": 0.38, "Pt 5d": 0.17, "Si 3p": 0.28}}, "ground_state": {"method": "r²SCAN", "program": "our DFT code", "energy_above_hull_meV_per_atom": 0, "magnetic_order": "none"}, "notes_on_the_results": {"notes": ["Within 1.5 eV of the Fermi level the density of states, per eV and atom and averaged over about 0.1 eV, is highest (0.49) at +1.35 eV. Within 1.5 eV of the Fermi level it is lowest (0.23) at +0.45 eV."]}, "run_times": {"this_property": ["Our DFT code, r²SCAN single point with density of states, 2 runs (10 atoms, 7×7×7 k-mesh, 13×13×13 k-mesh for the density of states): 44 to 51 s each on 16 vCPUs (AMD EPYC).", "Of these, the runs added for the analysis of the shells (methods run: r²SCAN) used 14 vCPU-minutes.", "Of these, the runs added for the analysis of the Fermi level (methods run: r²SCAN) used 12 vCPU-minutes.", "A calculation may also rest on runs that weren't added for it."]}}